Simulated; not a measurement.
{"reaction": "TaBr5 + SiH3 → TaBr4 + SiH3Br", "what": "Abstraction in the gas: SiH3 takes Br from Ta.", "about": "One reaction of two uncharged molecules in the gas. The first is a precursor for atomic layer or chemical vapour deposition, a fragment of one or the product of its earlier exchanges, and the other a co-reactant, etchant, by-product or radical that it may meet. Such reactions run where doses overlap, and are only analogues of those on a surface. The reaction was listed by rule, so the same pair may react faster in another way, and its molecules may never have been made. Each is taken as a monomer, though some, such as BH3 and many of Al's, dimerise. Formulas show which atoms are joined, and no multiple bonds.", "method": {"program": "PySCF 2.15.1, in Gaussian basis sets with density fitting. Elements beyond Kr have scalar-relativistic core potentials, and lighter ones no relativity.", "search": "The learned potential OrbMol-v2 searched each molecule's shapes, conformers and spins. It sought the path from random guesses with the bonds half made, and by drawing the free molecules together, and followed each saddle down on both sides. Isomers of one complex are taken to interconvert freely.", "structures": "The lowest few forms of each molecule and the lowest path's saddles were relaxed in ωB97X-D3(BJ), in def2-TZVP with def2-SVP on C and H. So were that path's intermediates, and the reactants' complex and the deepest one where the potential binds them by over 34 kJ/mol, in one whole spin. That functional also gave the harmonic vibrations (by finite differences), the dipoles, the Mayer bond orders and the Hirshfeld charges, whose free atoms are spherical, spin-restricted Hartree–Fock ones.", "energies": "Single points on those structures in def2-TZVPD, with no counterpoise correction. ωB97M-V is the main method, and each molecule has the spin that is lowest in it. Open shells are unrestricted, and so is a singlet saddle, pair's complex or molecule with a partly filled d shell, where ωB97X-D3(BJ) finds that lower. Those states were tested for stability only in that functional, from which the others start. The d⁰ molecules of Cr, Ru and Os were tested too, unless a doubt says otherwise, but are taken as open shells only where all four functionals prefer that by 8 kJ/mol or more, since exact exchange favours it. Other singlet molecules are restricted and untested. r²SCAN has no exact exchange, and usually puts barriers too low. Spin–orbit coupling is left out, but for the levels of free O, OH and halogen atoms, which are from separate first-order PBE0 runs in our DFT code.", "CCSD(T)": "On restricted Hartree–Fock orbitals with a frozen core, in def2-TZVPP, plus MP2's change on going to def2-QZVPP. It isn't extrapolated to a complete basis. Transition metals' outer s and p shells, and the d shells of Ga to Br and In to I, are correlated in these valence bases with no counterpoise correction, which overbinds their saddles and complexes (by up to 26 kJ/mol, or 39%, in a few tests in MP2).", "thermal_terms": "Ideal gases at 1 bar, of rigid rotors with unscaled harmonic vibrations, each in one conformer. The entropy of modes under about 100 cm⁻¹ is damped by Grimme's formula. All the methods share these terms.", "rates": "Transition-state theory from the free reactants over each saddle, with Eckart's tunnelling. That is in series with their meeting, as hard spheres 5 Å across, and with the products' parting, by detailed balance with such a meeting (or for a single product, with its falling apart at kT/h). They're forward rates, in the limit of high pressure, with any complex in a steady state. An error of 10 kJ/mol changes one eightfold at 300 °C. The shared entropies' error can be tenfold too, and isn't in the spread."}, "known_errors": ["Against measurements on small molecules, ωB97M-V missed three of our five marks. Its reaction enthalpies are off by 7 kJ/mol on average (8%) in 27 cases with no transition metal, which passed, and by 20 (24%) in 14 with one, which missed. Its 16 rates of abstraction are off threefold on average, which passed. Its 12 other rates are off twentyfold, and their changes between like cases by 106%, which missed. The worst are its only two of transition metals: Ti(NMe2)4 with NH3 is ten million times too slow, for no known reason, and Fe(CO)4 with H2, which changes spin, 20,000 times too fast. Its 20 activation energies are off by 7 kJ/mol (42%), which missed. In that order CCSD(T), which lacks that Ti case, is off by 6%, 16%, elevenfold, eightfold and 21%. Four more cases have no calculated rate. Nearly all the rates are of silanes and germanes, and none is of Mo, W, Ru, Rh or Ir, nor of an exchange between centres, a silylation, an addition to an oxo or a transfer of O.", "In 47 random cases with a rate, most of them small, a separate search from other random starts gave one over ten times higher in 1 (2%), by 300,000 times, and over ten times lower in 2.", "DFT refines only the potential's lowest saddle for a stage, unless that fails. "], "molecules": {"TaBr5": {"spin": "singlet", "reacting_bonds": ["Ta–Br 2.46 Å, order 1.15"], "charges_e": ["Ta +0.48"], "dipole_D": 0.01, "symmetry_number": 6}, "SiH3": {"spin": "doublet", "dipole_D": 0.01, "symmetry_number": 3}, "TaBr4": {"spin": "doublet", "charges_e": ["Ta +0.42"], "dipole_D": 0.01, "symmetry_number": 4}, "SiH3Br": {"spin": "singlet", "reacting_bonds": ["Si–Br 2.21 Å, order 1.13"], "charges_e": ["Si +0.31"], "dipole_D": 1.37, "symmetry_number": 3}}, "reaction_enthalpy_at_298_K_kJ_mol": {"ωB97M-V": -135.8, "PW6B95-D3(BJ)": -109.9, "PBE0-D3(BJ)": -108.3, "r²SCAN-D4": -93.7, "CCSD(T)": -110.7, "range": "42.1 kJ/mol, 38% of their mean size", "signs": "agree"}, "of_which_zero_point_kJ_mol": 9.2, "reaction_entropy_at_298_K_J_mol_K": 16.5, "ωB97M-V_reaction_free_energy_at_1_bar_kJ_mol": {"100 °C": -141.8, "200 °C": -143.0, "300 °C": -144.1, "400 °C": -145.2}, "paths": [{"whole_spin": "doublet", "tries": 80, "path": "The lowest found. A lower one may exist.", "stages": [{"no_barrier": "On the potential the free reactants can fall together into the products' complex with no barrier. ωB97X-D3(BJ) single points at 18 places on that approach, from +4 to -164 kJ/mol over those molecules in their lowest spins, show none over 4 kJ/mol, though one between two of them wouldn't show, and that functional and basis tend to bind more than ωB97M-V does."}], "lowest_complexes_found": [{"what": "the products' complex", "enthalpy_over_the_free_reactants_at_298_K_kJ_mol": {"ωB97M-V": -155.2, "PW6B95-D3(BJ)": -131.0, "PBE0-D3(BJ)": -126.3, "r²SCAN-D4": -100.7, "range": "54.5 kJ/mol, 42% of their mean size", "signs": "agree"}, "entropy_at_298_K_J_mol_K": -130.0, "parting": ["Ta–Br 2.82 Å, order 0.35"], "forming": ["Si–Br 2.26 Å, order 0.98"], "charge_on_the_first_reactants_atoms_e": -0.16, "spin_on_them": 0.99}, {"what": "the reactants' complex", "enthalpy_over_the_free_reactants_at_298_K_kJ_mol": {"ωB97M-V": -17.6, "PW6B95-D3(BJ)": -24.8, "PBE0-D3(BJ)": -21.6, "r²SCAN-D4": -13.5, "range": "11.3 kJ/mol, 58% of their mean size", "signs": "agree"}, "entropy_at_298_K_J_mol_K": -140.7, "parting": ["Ta–Br 2.48 Å, order 1.08"], "forming": ["Si–Br 3.33 Å, order 0.07"], "other_bonds_between_the_two": ["Ta–Si 3.37 Å, order 0.19", "Ta–H 2.14 Å, order 0.22"], "charge_on_the_first_reactants_atoms_e": -0.07, "spin_on_them": 0.1}]}], "rates": {"no_saddle": "The methods enter only by the reaction's free energy, so their agreement says nothing of the rate's error.", "°C": [100, 200, 300, 400], "log10_rate_constant_cm3_per_molecule_and_s": {"hard spheres": [-9.4, -9.3, -9.3, -9.3]}, "ωB97M-V_log10_chance_per_collision": [0.0, 0.0, 0.0, 0.0], "ωB97M-V_limited_at_300_°C_by": "the reactants' meeting, so this is only a ceiling, and the need to line up can make the real rate far lower"}, "doubts": ["An open 5d shell has strong spin–orbit coupling, which is left out, and can move these energies by tens of kJ/mol."], "run_times": ["search over shapes, conformers and spins, with the learned potential OrbMol-v2, 4 runs (4 to 6 atoms): 12 to 25 s each on 4 vCPUs (AMD EPYC).", "ωB97X-D3(BJ) relaxations and vibrations, and single points in four functionals, in PySCF (6 atoms): 1,615 s on 8 vCPUs (AMD EPYC).", "ωB97X-D3(BJ) relaxations and vibrations, and single points in four functionals, in PySCF, 2 runs (4 to 5 atoms): 22 to 60 s each on 4 vCPUs (AMD EPYC).", "ωB97X-D3(BJ) relaxations and vibrations, and single points in four functionals, in PySCF (5 atoms): 1,594 s on 16 vCPUs (Intel Xeon).", "search for a reaction's path, with the learned potential OrbMol-v2 (10 atoms): 133 s on 16 vCPUs (AMD EPYC).", "ωB97X-D3(BJ) single points along a path, in PySCF (10 atoms): 2,278 s on 16 vCPUs (AMD EPYC).", "ωB97X-D3(BJ) relaxation of a complex, its vibrations, and single points in four functionals, in PySCF, 2 runs (10 atoms): 2,353 to 4,670 s each on 16 vCPUs (AMD EPYC).", "CCSD(T) in a triple-zeta basis, and MP2 in that and a quadruple-zeta one, in PySCF, 2 runs (5 to 6 atoms): 2,667 to 5,633 s each on 32 vCPUs (AMD EPYC, Intel Xeon).", "CCSD(T) in a triple-zeta basis, and MP2 in that and a quadruple-zeta one, in PySCF, 2 runs (4 to 5 atoms): 16 to 31 s each on 4 vCPUs (AMD EPYC)."]}